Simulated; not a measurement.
{"material": "Pnma YAlO₃(001) on F-43m GaSb(110)", "family": "junctions of semiconductors and insulators", "design": {"substrate": "GaSb", "film": "YAlO3", "fit": 1}, "method": "One abrupt interface between two stoichiometric slabs in vacuum, at 0 K, with the film strained to the substrate. Indices are on the axes of each space group's standard setting. Each crystal was relaxed beforehand in r²SCAN+rVV10 in VASP. The learned potential PET-MAD ranked its faces and endings, and with D3 chose the arrangement, and but for magnetic metals and some other magnets set the film's thinning and inner displacements and each slab's far face, which DFT holds as they are. r²SCAN+rVV10 in our DFT code (PAW, 480 eV, dipole correction) relaxed up to 6 Å on each side of the interface, and the same atoms of each slab alone, for up to three pairs of endings. The values are those of the pair with the highest work of separation less the cost of its two cuts, which is the potential's less what the bare slabs gain in DFT. Band edges are those of the unstrained bulk crystals in HSE06, plus any spin–orbit shift from r²SCAN in VASP, lined up by the atoms' potentials in each slab's middle, and followed to the interface along any field there.", "check_against_measurements": {"summary": "The valence offsets were compared with published measurements on 103 pairs, whatever face was measured, and the conduction offsets on 40, many of them derived from measured gaps. They were 0.91 and 0.93 eV off (root mean square). Half of the valence offsets were within 0.38 eV, but 19 missed by over 1 eV, and the worst by 3.9 eV. Sorted afterwards, those with a face that is said to be made neutral by a partly filled plane, or with a warning of a field, did no better than predicting no change, and those with a gap of over 6 eV were about 1.2 eV off. The work and the dipole are unchecked. About a fifth of the library was added after this comparison: most of its magnets, ordered alloys and semimetals, every crystal of over 24 atoms, and those with Pr, Nd or a noble gas.", "properties": {"valence offset": {"bar": "missed, with a mean error in a change of 0.92 eV, against a bar of 0.35 and 1.76 for predicting no change", "least_change_taken_as_resolved": "0.95 eV"}, "conduction offset": {"bar": "missed, with a mean error in a change of 0.70 eV, against a bar of 0.35 and 1.42 for predicting no change", "least_change_taken_as_resolved": "0.95 eV"}}}, "known_limit": "Our DFT code often warns that a k-mesh, which is shifted off Γ, lacks the crystal's symmetry. For 107 bulk crystals with that warning, the HSE06 gaps were within 0.1 eV of VASP's. Its effect on the slabs is untested.", "warnings": ["Nothing tests how far the two crystals would react in time, or whether this interface could be grown. Other faces, endings or oxygen contents can give very different values."], "caution": "Some of these results are doubtful; see the notes after them.", "substrate": {"formula": "GaSb", "space_group": "F-43m", "lattice_lengths_A": [6.11, 6.11, 6.11], "face": "(110)", "cells_in_the_ending": 1, "outer_planes_before_relaxing": "GaSb, GaSb at 2.2 Å", "on_the_relaxed_bare_face": "each element's outermost atom lies at a depth of 0.0 Å for Sb and 0.8 Å for Ga", "hse06_gap_eV": 0.61, "r2scan_rvv10_gap_without_spin_orbit_coupling_eV": 0.49, "spin_orbit_coupling_included": true, "bare_ionisation_energy_eV": 4.57, "bare_electron_affinity_eV": 3.95}, "film": {"formula": "YAlO3", "space_group": "Pnma", "lattice_lengths_A": [5.308, 7.359, 5.168], "face": "(001)", "cells_in_the_ending": 1, "outer_planes_before_relaxing": "O₂, O at 0.6 Å, Y₂Al₂ at 1.1 Å, O at 1.5 Å", "on_the_relaxed_bare_face": "each element's outermost atom lies at a depth of 0.0 Å for O, 0.8 Å for Y and 1.0 Å for Al", "note": "The lattice lengths are the unstrained crystal's, and the bare levels the strained film's.", "hse06_gap_eV": 7.36, "r2scan_rvv10_gap_without_spin_orbit_coupling_eV": 6.24, "spin_orbit_coupling_included": true, "bare_ionisation_energy_eV": 7.6, "bare_electron_affinity_eV": 0.24}, "fit": "2 cells of YAlO₃(001) on 3 of GaSb(110), with [010] along [1-1-2], in 79.2 Å² and 206 atoms; the film is strained by +1.7% and −0.3% in the plane and −0.4% along its normal", "values": {"valence_offset_eV": -3.53, "conduction_offset_eV": 3.21, "work_of_separation_J_per_m2": 0.74, "shortest_distance_across_A": 1.88, "interface_dipole_eV": -0.5, "alignment": "straddling (type I), with the lower conduction edge in GaSb and the higher valence edge in GaSb"}, "standard_errors": {}, "definitions": {"valence_offset_eV": "The film's valence edge less the substrate's.", "conduction_offset_eV": "The film's conduction edge less the substrate's.", "work_of_separation_J_per_m2": "The energy to part the interface into two relaxed slabs, with the film still strained.", "shortest_distance_across_A": "The shortest distance between an atom of the substrate and one of the film.", "interface_dipole_eV": "How far joining raises the film's levels against the substrate's, from where a common vacuum level puts them."}, "search": ["the learned potential PET-MAD, with D3's dispersion, relaxed 48 placings of 2 pairs of endings, and has a work of separation of 0.73 J/m² for this one", "GaSb ends, before relaxing and in one cell of its face, in GaSb, GaSb at 2.2 Å", "YAlO₃ ends, before relaxing and in one cell of its face, in O₂, O at 0.6 Å, Y₂Al₂ at 1.1 Å, O at 1.5 Å"], "other_endings": ["in the same DFT with YAlO₃ ending in O, O at 0.5 Å, O at 1.1 Å, Y₂Al₂ at 1.5 Å (the cut goes through a plane of O₂, and leaves it partly filled, with O), which ranks 0.12 J/m² behind: valence offset −4.23 eV, conduction offset +2.51 eV, dipole −0.67 eV and work of separation 0.78 J/m², with a bare ionisation energy of 8.13 eV for YAlO₃ and O–Ga nearest across (its joined cell's furthest atom, of O, moved 0.94 Å)"], "bonding": "shortest distance across 1.88 Å (O–Ga, the film's atom first); contacts within 1.17 times their covalent radii and 0.7 Å of both atoms' shortest: O–Ga 2.5 per nm² at 1.88–1.95 Å, Y–Sb 5.1 per nm² at 3.08–3.60 Å", "structure": {"cell_A": [[4.32, 6.11, 0.0], [-8.64, 6.11, 0.0], [0.0, 0.0, 56.0]], "symbols": "Ga Sb Ga Sb Ga Sb Ga Sb Ga Sb Ga Sb Ga Sb Ga Sb Ga Sb Ga Sb Ga Sb Ga Sb Ga Sb Ga Sb Ga Sb Ga Sb Ga Sb Ga Sb Ga Sb Ga Sb Ga Sb Ga Sb Ga Sb Ga Sb Ga Sb Ga Sb Ga Sb Ga Sb Ga Sb Ga Sb Ga Sb Ga Sb Ga Sb O O O Y Al Al Y O O O O O O Y Al Al Y O O O O O O Y Al Al Y O O O O O O Y Al Al Y O O O O O O Y Al Al Y O O O O O O Y Al Al Y O O O O O O Y Al Al Y O O O O O O Y Al Al Y O O O O O O Y Al Al Y O O O O O O Y Al Al Y O O O O O O Y Al Al Y O O O O O O Y Al Al Y O O O O O O Y Al Al Y O O O O O O Y Al Al Y O O O", "substrate_atoms": 66, "positions_from_the_learned_potential_A": [[-0.01, 6.57, 8.23], [-2.17, 7.85, 7.45], [-2.16, 9.14, 9.78], [-4.32, 4.57, 9.91], [-4.32, 6.12, 12.06], [-2.16, 7.66, 12.02], [-2.16, 9.16, 14.2], [-4.32, 10.69, 14.2], [-4.32, 6.11, 16.36], [-2.16, 7.64, 16.36], [-2.16, 9.16, 18.52], [-4.32, 10.69, 18.52], [-4.32, 6.11, 20.68], [-2.16, 7.64, 20.68], [-2.16, 9.16, 22.84], [-4.32, 10.69, 22.84], [-4.35, 6.12, 24.97], [-2.19, 7.64, 25.03], [-2.27, 9.14, 27.24], [-4.35, 10.77, 27.29], [-4.23, 6.26, 28.74], [-2.23, 7.71, 29.48], [-4.33, 6.57, 8.23], [-6.49, 7.85, 7.45], [-6.48, 9.14, 9.78], [-4.32, 10.68, 9.91], [0.0, 0.01, 12.06], [-6.48, 7.66, 12.02], [-6.48, 9.16, 14.2], [0.0, 4.58, 14.2], [0.0, 0.0, 16.36], [-6.48, 7.64, 16.36], [2.16, 3.05, 18.52], [0.0, 4.58, 18.52], [0.0, 0.0, 20.68], [-6.48, 7.64, 20.68], [-6.48, 9.16, 22.84], [0.0, 4.58, 22.84], [-4.3, 12.19, 25.05], [-6.49, 7.66, 24.99], [-6.44, 9.21, 27.12], [0.0, 4.57, 27.14], [-0.03, 0.4, 29.29], [-6.32, 7.65, 29.19], [-0.01, 0.46, 8.23], [-2.17, 1.74, 7.45], [-2.16, 3.03, 9.78], [0.0, 4.57, 9.91], [0.0, 6.12, 12.06], [-2.16, 1.55, 12.02], [-2.16, 3.05, 14.2], [-4.32, 4.58, 14.2], [0.0, 6.11, 16.36], [2.16, 7.64, 16.36], [-2.16, 3.05, 18.52], [-4.32, 4.58, 18.52], [0.0, 6.11, 20.68], [2.16, 7.64, 20.68], [-2.16, 3.05, 22.84], [-4.32, 4.58, 22.84], [-0.01, 6.12, 25.0], [2.18, 7.6, 24.98], [-2.14, 3.03, 27.11], [-4.35, 4.41, 26.99], [-0.02, 6.24, 29.16], [-2.24, 1.77, 29.39], [-0.44, 5.39, 48.55], [-2.45, 2.56, 48.55], [2.05, 6.08, 47.97], [-2.3, 4.58, 47.74], [-1.29, 1.52, 47.57], [0.92, 4.64, 47.57], [0.14, 7.44, 47.76], [-4.22, 5.93, 47.48], [-1.9, 6.93, 46.66], [-4.39, 3.41, 46.66], [0.29, 5.37, 46.03], [-2.19, 1.86, 46.03], [-2.12, 4.45, 45.52], [-2.0, 8.94, 45.18], [-3.32, 3.01, 45.09], [-1.16, 6.06, 45.09], [-0.28, 3.15, 45.02], [-0.19, 7.66, 44.67], [-2.62, 6.67, 44.03], [-4.38, 4.17, 44.03], [-0.47, 5.15, 43.55], [-2.23, 2.66, 43.55], [1.98, 6.13, 42.94], [-2.46, 4.69, 42.59], [-1.16, 1.48, 42.52], [1.0, 4.53, 42.51], [0.14, 7.43, 42.45], [-4.3, 5.99, 42.09], [-1.86, 6.96, 41.46], [-4.41, 3.37, 41.45], [0.3, 5.43, 41.0], [-2.25, 1.84, 41.0], [-2.14, 4.46, 40.37], [-2.02, 8.96, 40.01], [-3.32, 3.0, 39.94], [-1.16, 6.06, 39.94], [-0.29, 3.16, 39.87], [-0.18, 7.65, 39.52], [-2.62, 6.68, 38.88], [-4.39, 4.17, 38.88], [-0.46, 5.16, 38.43], [-2.23, 2.64, 38.43], [1.98, 6.13, 37.8], [-2.46, 4.69, 37.44], [-1.16, 1.48, 37.37], [1.0, 4.53, 37.37], [0.14, 7.43, 37.3], [-4.3, 5.99, 36.94], [-1.86, 6.96, 36.33], [-4.4, 3.35, 36.36], [0.29, 5.42, 35.86], [-2.23, 1.85, 35.83], [-2.19, 4.48, 35.24], [-1.99, 8.96, 34.87], [-3.33, 3.03, 34.8], [-1.17, 6.05, 34.79], [-0.34, 3.2, 34.68], [-0.14, 7.64, 34.39], [-2.54, 6.88, 33.84], [-4.53, 4.12, 33.92], [-0.54, 5.14, 33.31], [-2.3, 2.64, 33.18], [1.92, 6.22, 32.61], [-2.11, 4.33, 31.7], [-1.09, 1.4, 32.28], [0.97, 4.58, 32.15], [0.1, 7.55, 32.19], [-3.94, 5.93, 31.88], [-0.15, 5.52, 30.91], [-4.23, 3.45, 31.31], [-4.77, 8.44, 48.55], [-6.77, 5.61, 48.55], [-2.27, 9.13, 47.97], [-6.62, 7.63, 47.74], [-5.61, 4.57, 47.57], [-3.4, 7.7, 47.57], [-4.18, 10.49, 47.76], [0.1, 2.88, 47.48], [2.42, 3.87, 46.66], [-0.07, 0.35, 46.66], [-4.03, 8.43, 46.03], [-6.51, 4.92, 46.03], [-6.44, 7.5, 45.52], [2.32, 5.89, 45.18], [-7.64, 6.06, 45.09], [-5.48, 9.11, 45.09], [-4.6, 6.2, 45.02], [-4.51, 10.72, 44.67], [1.7, 3.61, 44.03], [-0.06, 1.12, 44.03], [-4.79, 8.21, 43.55], [-6.56, 5.71, 43.55], [-2.34, 9.18, 42.94], [-6.78, 7.74, 42.59], [-5.48, 4.53, 42.52], [-3.32, 7.59, 42.51], [-4.18, 10.49, 42.45], [0.02, 2.94, 42.09], [2.46, 3.9, 41.46], [-0.09, 0.31, 41.45], [-4.02, 8.49, 41.0], [-6.57, 4.89, 41.0], [-6.46, 7.52, 40.37], [2.3, 5.9, 40.01], [-7.64, 6.06, 39.94], [-5.48, 9.11, 39.94], [-4.61, 6.21, 39.87], [-4.5, 10.71, 39.52], [1.7, 3.63, 38.88], [-0.07, 1.11, 38.88], [-4.78, 8.21, 38.43], [-6.55, 5.7, 38.43], [-2.34, 9.18, 37.8], [-6.78, 7.74, 37.44], [-5.48, 4.53, 37.37], [-3.32, 7.59, 37.37], [-4.18, 10.49, 37.3], [0.02, 2.94, 36.94], [2.48, 3.9, 36.32], [-0.08, 0.3, 36.31], [-4.03, 8.49, 35.83], [-6.57, 4.9, 35.83], [-6.42, 7.48, 35.19], [2.27, 5.9, 34.87], [-7.63, 6.06, 34.78], [-5.5, 9.11, 34.8], [-4.57, 6.2, 34.75], [-4.49, 10.71, 34.33], [1.67, 3.67, 33.83], [-0.07, 1.09, 33.77], [-4.8, 8.23, 33.18], [-6.47, 5.7, 33.07], [-2.39, 9.16, 32.47], [-6.83, 7.88, 32.2], [-5.19, 4.55, 32.31], [-3.33, 7.54, 32.39], [-4.3, 10.49, 32.16], [-0.12, 2.95, 31.91], [2.43, 3.84, 31.38], [0.03, 0.29, 31.24]], "relaxed_positions_A": [[-0.01, 6.57, 8.23], [-2.17, 7.85, 7.45], [-2.16, 9.14, 9.78], [-4.32, 4.57, 9.91], [-4.32, 6.12, 12.06], [-2.16, 7.66, 12.02], [-2.16, 9.16, 14.2], [-4.32, 10.69, 14.2], [-4.32, 6.11, 16.36], [-2.16, 7.64, 16.36], [-2.16, 9.16, 18.52], [-4.32, 10.69, 18.52], [-4.32, 6.11, 20.68], [-2.16, 7.64, 20.68], [-2.16, 9.16, 22.84], [-4.32, 10.69, 22.84], [-4.35, 6.12, 24.97], [-2.19, 7.64, 25.03], [-2.28, 9.14, 27.22], [-4.35, 10.77, 27.3], [-4.25, 6.23, 28.75], [-2.23, 7.68, 29.45], [-4.33, 6.57, 8.23], [-6.49, 7.85, 7.45], [-6.48, 9.14, 9.78], [-4.32, 10.68, 9.91], [0.0, 0.01, 12.06], [-6.48, 7.66, 12.02], [-6.48, 9.16, 14.2], [0.0, 4.58, 14.2], [0.0, 0.0, 16.36], [-6.48, 7.64, 16.36], [2.16, 3.05, 18.52], [0.0, 4.58, 18.52], [0.0, 0.0, 20.68], [-6.48, 7.64, 20.68], [-6.48, 9.16, 22.84], [0.0, 4.58, 22.84], [-4.29, 12.18, 25.05], [-6.49, 7.66, 24.98], [-6.43, 9.21, 27.1], [0.01, 4.57, 27.14], [-0.04, 0.43, 29.29], [-6.33, 7.65, 29.18], [-0.01, 0.46, 8.23], [-2.17, 1.74, 7.45], [-2.16, 3.03, 9.78], [0.0, 4.57, 9.91], [0.0, 6.12, 12.06], [-2.16, 1.55, 12.02], [-2.16, 3.05, 14.2], [-4.32, 4.58, 14.2], [0.0, 6.11, 16.36], [2.16, 7.64, 16.36], [-2.16, 3.05, 18.52], [-4.32, 4.58, 18.52], [0.0, 6.11, 20.68], [2.16, 7.64, 20.68], [-2.16, 3.05, 22.84], [-4.32, 4.58, 22.84], [-0.01, 6.12, 25.0], [2.19, 7.59, 24.97], [-2.13, 3.03, 27.08], [-4.35, 4.4, 26.98], [0.0, 6.22, 29.17], [-2.25, 1.78, 29.36], [-0.44, 5.39, 48.55], [-2.45, 2.56, 48.55], [2.06, 6.08, 47.97], [-2.3, 4.58, 47.74], [-1.29, 1.52, 47.57], [0.92, 4.65, 47.57], [0.14, 7.44, 47.76], [-4.22, 5.94, 47.48], [-1.89, 6.93, 46.66], [-4.39, 3.41, 46.66], [0.3, 5.38, 46.03], [-2.19, 1.87, 46.03], [-2.12, 4.45, 45.52], [-2.0, 8.95, 45.18], [-3.32, 3.01, 45.09], [-1.16, 6.06, 45.09], [-0.28, 3.15, 45.02], [-0.18, 7.67, 44.67], [-2.61, 6.67, 44.03], [-4.38, 4.18, 44.03], [-0.47, 5.16, 43.55], [-2.23, 2.66, 43.55], [1.99, 6.13, 42.94], [-2.45, 4.69, 42.59], [-1.16, 1.48, 42.51], [1.0, 4.54, 42.51], [0.14, 7.44, 42.45], [-4.3, 5.99, 42.09], [-1.86, 6.96, 41.45], [-4.4, 3.37, 41.45], [0.3, 5.44, 41.0], [-2.24, 1.84, 41.0], [-2.14, 4.47, 40.37], [-2.02, 8.96, 40.01], [-3.32, 3.01, 39.94], [-1.16, 6.06, 39.94], [-0.29, 3.16, 39.87], [-0.17, 7.66, 39.51], [-2.61, 6.69, 38.88], [-4.39, 4.17, 38.88], [-0.45, 5.16, 38.43], [-2.23, 2.65, 38.43], [1.99, 6.13, 37.8], [-2.45, 4.69, 37.44], [-1.16, 1.48, 37.37], [1.0, 4.54, 37.37], [0.14, 7.44, 37.3], [-4.3, 5.99, 36.94], [-1.86, 6.97, 36.32], [-4.4, 3.35, 36.35], [0.29, 5.43, 35.86], [-2.22, 1.85, 35.83], [-2.19, 4.49, 35.24], [-1.99, 8.97, 34.86], [-3.32, 3.03, 34.81], [-1.17, 6.06, 34.79], [-0.33, 3.21, 34.7], [-0.13, 7.65, 34.39], [-2.54, 6.88, 33.82], [-4.52, 4.12, 33.91], [-0.53, 5.14, 33.31], [-2.29, 2.64, 33.19], [1.93, 6.22, 32.61], [-2.12, 4.34, 31.73], [-1.08, 1.4, 32.3], [0.97, 4.59, 32.15], [0.1, 7.55, 32.19], [-3.95, 5.95, 31.85], [-0.15, 5.52, 30.91], [-4.22, 3.45, 31.31], [-4.76, 8.45, 48.55], [-6.77, 5.62, 48.55], [-2.26, 9.14, 47.97], [-6.62, 7.64, 47.74], [-5.61, 4.58, 47.57], [-3.4, 7.7, 47.57], [-4.18, 10.5, 47.76], [0.1, 2.88, 47.48], [2.43, 3.88, 46.66], [-0.06, 0.36, 46.66], [-4.02, 8.43, 46.03], [-6.51, 4.92, 46.03], [-6.44, 7.51, 45.52], [2.32, 5.89, 45.18], [-7.64, 6.07, 45.09], [-5.48, 9.12, 45.09], [-4.6, 6.21, 45.02], [-4.5, 10.72, 44.67], [1.71, 3.62, 44.03], [-0.06, 1.12, 44.03], [-4.79, 8.21, 43.55], [-6.55, 5.72, 43.55], [-2.34, 9.19, 42.94], [-6.77, 7.75, 42.59], [-5.48, 4.54, 42.51], [-3.32, 7.59, 42.51], [-4.18, 10.49, 42.45], [0.02, 2.94, 42.09], [2.46, 3.91, 41.45], [-0.08, 0.32, 41.45], [-4.02, 8.49, 41.0], [-6.56, 4.9, 41.0], [-6.46, 7.52, 40.37], [2.3, 5.91, 40.01], [-7.64, 6.06, 39.94], [-5.48, 9.12, 39.94], [-4.61, 6.22, 39.87], [-4.49, 10.71, 39.51], [1.71, 3.63, 38.88], [-0.07, 1.12, 38.88], [-4.77, 8.22, 38.43], [-6.55, 5.7, 38.43], [-2.34, 9.19, 37.8], [-6.77, 7.75, 37.44], [-5.48, 4.54, 37.37], [-3.32, 7.59, 37.37], [-4.18, 10.49, 37.3], [0.02, 2.94, 36.94], [2.47, 3.91, 36.32], [-0.08, 0.3, 36.31], [-4.03, 8.49, 35.83], [-6.56, 4.91, 35.83], [-6.42, 7.49, 35.19], [2.27, 5.9, 34.87], [-7.62, 6.07, 34.78], [-5.5, 9.12, 34.8], [-4.57, 6.21, 34.75], [-4.48, 10.71, 34.34], [1.68, 3.69, 33.82], [-0.06, 1.09, 33.77], [-4.8, 8.24, 33.18], [-6.46, 5.71, 33.07], [-2.39, 9.17, 32.47], [-6.84, 7.89, 32.2], [-5.2, 4.55, 32.31], [-3.33, 7.55, 32.39], [-4.32, 10.51, 32.16], [-0.12, 2.96, 31.9], [2.42, 3.85, 31.37], [0.02, 0.31, 31.23]], "largest_force_eV_per_A": 0.061}, "notes_on_the_results": {"warnings": ["The joined cell has rearranged, moving an atom of O in YAlO₃ by 2.3 Å, and another search could end elsewhere."]}, "run_times": ["structure search with the learned potential PET-MAD and D3 (206 atoms): 736 s on 16 vCPUs (AMD EPYC).", "r²SCAN+rVV10 potentials and edges of a bulk crystal in our DFT code, 2 runs (2 to 20 atoms): 4 to 11 s each on 16 vCPUs (AMD EPYC).", "HSE06 band edges of a bulk crystal in our DFT code, 2 runs (2 to 20 atoms): 8 s each on 16 vCPUs (AMD EPYC).", "r²SCAN+rVV10 relaxation of a slab in our DFT code, 5 runs (66 to 206 atoms): 65 to 990 s each on 16 vCPUs (AMD EPYC, Intel Xeon).", "r²SCAN+rVV10 single point of a slab in our DFT code, 5 runs (66 to 206 atoms): 55 to 777 s each on 16 vCPUs (Intel Xeon)."]}